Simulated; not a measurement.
{"series": "Adsorption of HCl on the H-ended close-packed faces of group IV", "what_changes": "the crystal", "about": "These values are gathered from the members' own records, and the series may have further members that aren't given here. A pair of members is compared in the methods that have both. The methods disagree on it if two put it in opposite orders, each by more than any stated margin, and it's otherwise too close to tell if one is within that margin. Signs are counted likewise. A percentage is null where the mean size is within the margin. Agreement between methods doesn't show that they're right.", "quantities": [{"quantity": "adsorption energy, in eV", "methods_and_checks": ["Plane-wave PAW DFT, with one adsorbate in a periodic slab's cell. A learned potential proposed the poses, r²SCAN+rVV10 relaxed the best, and the other functionals took its lowest structure, which they relaxed again on metals and left as it was elsewhere, so another form may be lower in them. Each value is for the lowest structure found in which the adsorbate stays whole, counted from the clean slab and the free adsorbate, and is negative for binding. A member that reacted in every start, or in effect in its lowest structure, is missing. Reactions weren't searched for and no barrier was calculated, so a member with no remark on a lower product may be only metastable too. Members can also differ in their cell, as each one's coverage shows, and unlike surfaces in their slab's thickness and in how fully they're ended."], "members": [{"member": "diamond(111), with one H on each top C atom", "note": "1.1 per nm²; no bond to the surface; its class is unchecked against measurements", "r²SCAN+rVV10": -0.14, "rev-vdW-DF2": -0.12, "RPBE-D3": -0.15, "HSE06-D3": -0.16, "ωB97M-V": -0.14}, {"member": "4H-SiC(000-1), with one H on each top C atom", "note": "1.0 per nm²; no bond to the surface; its class is unchecked against measurements", "r²SCAN+rVV10": -0.17, "rev-vdW-DF2": -0.16, "RPBE-D3": -0.21, "HSE06-D3": -0.22, "ωB97M-V": -0.18}, {"member": "4H-SiC(0001), with one H on each top Si atom", "note": "1.0 per nm²; no bond to the surface; its class is unchecked against measurements", "r²SCAN+rVV10": -0.11, "rev-vdW-DF2": -0.12, "RPBE-D3": -0.14, "HSE06-D3": -0.17, "ωB97M-V": -0.12}, {"member": "Si(111), with one H on each top Si atom", "note": "0.9 per nm²; no bond to the surface; its class is unchecked against measurements", "r²SCAN+rVV10": -0.12, "rev-vdW-DF2": -0.13, "RPBE-D3": -0.14, "HSE06-D3": -0.17, "ωB97M-V": -0.12}, {"member": "Ge(111), with one H on each top Ge atom", "note": "0.8 per nm²; no bond to the surface; its class is unchecked against measurements", "r²SCAN+rVV10": -0.13, "rev-vdW-DF2": -0.13, "RPBE-D3": -0.15, "HSE06-D3": -0.18, "ωB97M-V": -0.13}], "agreement": {"margin": 0.05, "all methods": {"on_each_member's_sign": {"agree": 5, "disagree": 0}, "on_each_pair's_order": {"agree": 0, "disagree": 0, "too_close_to_tell": 10}}, "rev-vdW-DF2 against r²SCAN+rVV10": {"on_each_member's_sign": {"agree": 5, "disagree": 0}, "on_each_pair's_order": {"agree": 0, "disagree": 0, "too_close_to_tell": 10}, "mean_difference": 0.002, "mean_absolute_difference_as_percent_of_the_mean_size": 7.5, "mean_absolute_difference_in_changes_between_members_as_percent_of_their_mean_size": null}, "RPBE-D3 against r²SCAN+rVV10": {"on_each_member's_sign": {"agree": 5, "disagree": 0}, "on_each_pair's_order": {"agree": 1, "disagree": 0, "too_close_to_tell": 9}, "mean_difference": -0.024, "mean_absolute_difference_as_percent_of_the_mean_size": 17.9, "mean_absolute_difference_in_changes_between_members_as_percent_of_their_mean_size": null}, "HSE06-D3 against r²SCAN+rVV10": {"on_each_member's_sign": {"agree": 5, "disagree": 0}, "on_each_pair's_order": {"agree": 0, "disagree": 0, "too_close_to_tell": 10}, "mean_difference": -0.046, "mean_absolute_difference_as_percent_of_the_mean_size": 34.3, "mean_absolute_difference_in_changes_between_members_as_percent_of_their_mean_size": null}, "ωB97M-V against r²SCAN+rVV10": {"on_each_member's_sign": {"agree": 5, "disagree": 0}, "on_each_pair's_order": {"agree": 1, "disagree": 0, "too_close_to_tell": 9}, "mean_difference": -0.004, "mean_absolute_difference_as_percent_of_the_mean_size": 3.0, "mean_absolute_difference_in_changes_between_members_as_percent_of_their_mean_size": null}}}]}